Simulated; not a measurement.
{"material": "amorphous As₂₅Se₆₅.₂Te₉.₈", "family": "chalcogenide glasses", "design": {"Ge": 0, "As": 25, "Sb": 0, "Si": 0, "Ga": 0, "chalcogens": {"Se": 87, "Te": 13}}, "nominal_atomic_percent": {"As": 25, "Se": 65.25, "Te": 9.75}, "method": "One small cell of this glass, which a learned potential quenched from the melt. r²SCAN-D3 in the DFT code relaxed the atoms without spin, in a cell whose volume the potential had set, and HSE06 was run on the result. A gap lies between a cell's highest filled and lowest empty levels at Γ. The gap without tail states leaves about four orbitals per hundred atoms out of each band. The formation energy is from the elements' crystals, with no correction. The quench is many orders of magnitude faster than any real melt's, and the glass has no hydrogen or pores, so a deposited film may be denser or lighter. This composition may crystallise or unmix when it is really melted. In tests r²SCAN-D3 lowered the potential's resting cells by 20 to 75 meV/atom, so the potential's structures are approximate.", "check_against_measurements": "None of these values has been checked against measurements.", "atoms_in_the_cell": {"As": 20, "Se": 51, "Te": 7}, "shows_crystalline_order": false, "formation_energy_ev_per_atom": 0.02, "r2scan_gap_ev": 0.294, "r2scan_gap_without_tail_states_ev": 1.367, "hse06_gap_ev": 0.471, "hse06_gap_without_tail_states_ev": 1.824, "relaxation": {"converged": true, "steps": 25, "energy_change_ev": -3.833, "largest_force_left_ev_per_angstrom": 0.064}, "structure_from_the_learned_potential": {"cubic_cell_side_angstrom": 13.426, "positions_angstrom": {"As": [[1.829, 3.31, 10.555], [1.25, 11.277, 6.306], [11.903, 2.888, 6.291], [12.13, 1.825, 2.625], [9.736, 8.804, 13.323], [10.206, 10.035, 5.135], [7.716, 11.897, 9.092], [12.606, 8.877, 7.404], [4.806, 12.066, 10.828], [10.018, 5.85, 7.146], [8.285, 1.069, 7.044], [1.699, 1.142, 6.146], [2.489, 7.12, 0.42], [2.021, 7.085, 5.725], [10.324, 2.406, 13.002], [1.593, 11.186, 12.558], [7.885, 9.664, 2.811], [4.464, 2.811, 2.866], [4.682, 5.213, 11.699], [10.167, 9.627, 10.088]], "Se": [[7.087, 4.605, 8.759], [5.289, 1.532, 4.764], [13.214, 3.249, 4.293], [4.395, 7.415, 6.056], [8.981, 12.216, 12.127], [12.705, 11.254, 7.735], [3.848, 10.392, 9.309], [11.423, 7.055, 13.199], [12.946, 11.388, 11.308], [8.783, 4.121, 12.308], [9.555, 4.839, 4.956], [9.814, 1.522, 3.321], [12.319, 5.136, 7.13], [11.565, 7.785, 9.363], [10.125, 10.637, 2.793], [4.773, 8.723, 2.708], [4.252, 4.666, 7.348], [0.24, 1.839, 11.689], [3.734, 12.721, 2.143], [0.635, 12.225, 1.082], [8.792, 9.934, 8.134], [4.895, 12.687, 4.206], [6.692, 12.673, 7.024], [5.069, 8.489, 9.834], [8.246, 8.644, 4.981], [12.925, 8.089, 1.247], [13.371, 6.356, 2.815], [6.219, 2.549, 9.531], [8.583, 8.249, 11.287], [2.016, 4.818, 6.642], [0.691, 5.39, 10.753], [2.77, 13.113, 11.656], [2.066, 5.54, 2.223], [0.016, 1.723, 7.77], [2.635, 12.815, 7.544], [1.492, 8.274, 7.758], [4.242, 2.466, 8.261], [5.444, 10.513, 12.581], [11.96, 8.367, 5.058], [7.348, 4.051, 5.183], [9.413, 4.167, 8.787], [3.23, 3.485, 12.522], [4.845, 6.646, 0.219], [2.632, 1.353, 2.145], [2.612, 9.078, 1.829], [9.443, 0.153, 8.952], [0.54, 12.965, 4.737], [8.223, 7.712, 1.412], [11.632, 2.753, 10.968], [11.667, 3.663, 1.126], [4.483, 9.519, 4.931]], "Te": [[2.967, 6.781, 10.359], [6.03, 5.58, 3.643], [11.666, 12.122, 13.392], [7.537, 4.441, 1.174], [7.141, 11.976, 0.365], [10.157, 0.095, 5.38], [6.337, 1.988, 1.206]]}}, "structure_relaxed_by_dft": {"cubic_cell_side_angstrom": 13.426, "positions_angstrom": {"As": [[1.679, 3.82, 10.617], [1.322, 11.161, 6.314], [11.888, 2.664, 6.183], [12.238, 1.543, 2.319], [10.014, 8.824, 0.286], [9.646, 9.948, 5.55], [7.368, 12.15, 8.883], [12.549, 9.048, 7.643], [4.755, 12.061, 11.24], [10.216, 5.873, 6.877], [8.588, 0.701, 6.434], [1.76, 1.03, 5.776], [2.364, 7.267, 1.011], [1.988, 7.112, 5.887], [10.319, 2.364, 12.779], [1.097, 11.02, 12.325], [7.924, 8.483, 2.978], [4.395, 2.733, 2.597], [4.534, 5.586, 12.045], [9.845, 9.916, 10.38]], "Se": [[7.09, 5.461, 8.811], [5.274, 1.318, 4.298], [13.248, 2.901, 4.167], [4.359, 7.442, 6.21], [8.811, 12.353, 11.782], [12.773, 11.407, 7.858], [4.284, 10.396, 9.47], [12.271, 8.057, 13.246], [12.486, 11.824, 11.261], [8.866, 4.245, 12.272], [9.906, 4.734, 4.705], [10.019, 0.943, 3.077], [12.348, 4.826, 7.3], [11.267, 8.066, 9.359], [9.385, 10.47, 3.238], [4.75, 9.392, 3.067], [4.29, 4.24, 6.149], [0.277, 1.892, 11.327], [3.857, 12.896, 1.394], [0.34, 11.687, 1.072], [8.212, 9.892, 8.643], [5.083, 12.501, 3.416], [6.928, 12.383, 6.475], [5.242, 8.391, 10.107], [8.113, 8.05, 5.319], [12.955, 8.383, 2.045], [13.069, 6.226, 2.998], [5.735, 3.775, 9.576], [8.952, 8.08, 11.689], [1.954, 4.773, 6.5], [0.454, 5.67, 11.256], [2.593, 12.919, 11.79], [1.988, 5.69, 2.785], [0.131, 1.463, 7.499], [2.803, 12.756, 7.265], [1.244, 8.02, 8.083], [4.901, 2.608, 7.654], [5.534, 10.467, 12.894], [11.803, 8.673, 5.398], [7.679, 4.076, 4.905], [9.213, 4.393, 8.509], [3.187, 3.691, 12.575], [4.69, 6.811, 0.756], [2.534, 1.287, 2.003], [2.548, 9.37, 2.234], [9.268, 0.241, 8.701], [0.822, 12.626, 4.482], [9.435, 6.982, 1.728], [11.611, 2.689, 10.723], [11.696, 3.47, 0.992], [4.385, 9.648, 5.379]], "Te": [[2.82, 7.086, 10.687], [6.276, 5.621, 3.429], [11.38, 12.35, 0.104], [7.782, 4.101, 1.228], [7.377, 11.943, 0.406], [10.72, 13.096, 5.198], [6.014, 2.055, 0.621]]}}, "run_times": ["a learned potential's quench at 0.5 K/ps in LAMMPS, 4 melts to a run, 4 runs (400 atoms): 4,493 to 4,528 s each on 4 vCPUs (AMD EPYC).", "a learned potential's quench of 6 small cells in LAMMPS (80 atoms): 227 s on 4 vCPUs (AMD EPYC).", "r²SCAN-D3 relaxation, 6 runs (78 to 81 atoms): 218 to 901 s each on 16 vCPUs (AMD EPYC, Intel Xeon).", "r²SCAN-D3 single point, 6 runs (78 to 81 atoms): 10 to 23 s each on 16 vCPUs (AMD EPYC, Intel Xeon).", "HSE06 single point, 6 runs (78 to 81 atoms): 30 to 57 s each on 16 vCPUs (AMD EPYC, Intel Xeon)."]}